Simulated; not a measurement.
{"series": "Pairs of C on a site of O with a defect between the sites in α-Al2O3, at the charge 0", "what_changes": "the partner", "about": "These values are gathered from the members' own records, and the series may have further members that aren't given here. A pair of members is compared in the methods that have both. The methods disagree on it if two put it in opposite orders, each by more than any stated margin, and it's otherwise too close to tell if one is within that margin. Signs are counted likewise. A percentage is null where the mean size is within the margin. Agreement between methods doesn't show that they're right.", "quantities": [{"quantity": "the relaxation volume, in Å³", "methods_and_checks": ["Plane-wave PAW DFT, from supercells' stresses, with each method on its own lattice. Against measurements, and as a share of their mean size, HSE06 missed the volumes of 12 dopants in Si, Ge, GaAs and diamond by 20% on average, the pressure shifts of 16 levels in Si, Ge, GaAs and InP by 19%, and the traceless dipoles of 6 defects in Si and diamond by 26%, with every clear sign right. Most of those levels' shifts are largely the band's own. No other host was checked, and so no oxide or nitride."], "members": [{"member": "an interstitial Cu", "HSE06": 15.8, "DD-r²SCAN": 15.5, "r²SCAN": 15.9}, {"member": "an interstitial H", "HSE06": 6.5, "DD-r²SCAN": 6.4, "r²SCAN": 6.5}], "agreement": {"margin": 0.7, "all methods": {"on_each_member's_sign": {"agree": 2, "disagree": 0}, "on_each_pair's_order": {"agree": 1, "disagree": 0}}, "DD-r²SCAN against HSE06": {"on_each_member's_sign": {"agree": 2, "disagree": 0}, "on_each_pair's_order": {"agree": 1, "disagree": 0}, "mean_difference": -0.2, "mean_absolute_difference_as_percent_of_the_mean_size": 1.8, "mean_absolute_difference_in_changes_between_members_as_percent_of_their_mean_size": 2.2}, "r²SCAN against HSE06": {"on_each_member's_sign": {"agree": 2, "disagree": 0}, "on_each_pair's_order": {"agree": 1, "disagree": 0}, "mean_difference": 0.05, "mean_absolute_difference_as_percent_of_the_mean_size": 0.4, "mean_absolute_difference_in_changes_between_members_as_percent_of_their_mean_size": 1.1}}}]}